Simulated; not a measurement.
{"property": "local vibrational modes of a defect", "host": "wurtzite GaN", "formula": "GaN", "defect": "B on a site of Ga paired with an interstitial N", "symbol": "B_Ga–N_i", "charge": "+1", "space_group_of_the_host": "P6_3mc", "series": ["Local modes of an interstitial N paired with another defect, in wurtzite GaN", "Local modes of B_Ga–N_i in wurtzite GaN, by charge", "Local modes of B_Ga–N_i(+1) across hosts"], "method": "Every value is calculated by DFT, and not measured, in the plane-wave PAW program VASP 6.6.1, and is in the meta-GGA r²SCAN unless it's under another method's name. The cell has 72 sites, on the lattice of r²SCAN in our DFT code, with one mean-value k-point, a cutoff of 500 eV and the PAW files B_GW, Ga_d_GW and N_GW_new. Its charge has a uniform background, and its forces no correction for that. Each run began with a rough one in PBEsol, from neutral atoms, whose mismatch in charge can set off a BRMIX warning there. The form and spin that it starts from were the lowest at this charge in HSE06, in a search of many sites, shapes and spins in our DFT code, on an earlier build, in which this charge is stable for some Fermi levels. That leaves out states whose carrier spreads into the host's bands. Such a search misses a lower form in about 4% of cases. r²SCAN relaxed that start, and moved each light atom (N#2 and B#1) by ±0.02 Å along three axes. The other force constants began as the perfect supercell's in r²SCAN, with guessed springs for new bonds. Those that a local mode needs were then calculated, by further moves along it, until at least 95% of it lay along calculated moves. That analysis is by our own code. To compare methods, the screened hybrid HSE06 and the GGAs PBEsol and RPBE were each set to relax the defect in that cell, and to move it there along the highest of those modes, up to three (only the highest of a degenerate set), allowing for a small change in their shape. All keep that one lattice. Each method's own would change its values. There is no dispersion term, spin–orbit coupling, temperature or zero-point expansion of the lattice.", "lab_check": "For modes of heavier atoms, r²SCAN passed a check against 45 measured lines in semiconductors, with none in an oxide. It found no mode for one. Its harmonic values of the rest were 2.0% off on average and 9% at worst, and its changes between defects in one host were 8% off, with the right sign in 269 of the 270 that were over 3%. HSE06 was about 2% off, and PBEsol and RPBE 3 to 4% too low. Over both H and heavier atoms, 45 isotope shifts were 4.6% off. Most of the measured lines were read in abstracts, reviews and tables, and no mode in a gap of the host's bands was among them.", "known_error": "In 95 defects in oxides, nitrides and other crystals with wide gaps, a cell of about twice this size changed local modes by 0.5% on average and 2.6% at most, but for one that relaxed otherwise. A 2×2×2 k-mesh changed those of about 120 defects by 0.2% on average and 3% at most. Harder PAW files at 950 eV changed 115 defects' modes by 0.5% on average and 7% at most. Moving every atom changed three defects' by at most 0.2%. A mode near a band's edge can count as local in one cell and not in another, and one can be missed if it's weakly localised, above all in a gap, or if it lies mostly on a displaced neighbour. Under 1,000 cm⁻¹ HSE06's values, which come from its forces, are now and then rough. ", "definitions": "A local mode here lies outside the perfect crystal's phonon bands (over 1% above their top, or in a gap and 2.5% clear of them), and has at least 30% of its kinetic energy on the light atoms and their neighbours. The defect's other atoms may have modes of their own, which are given apart, and only where they were calculated and lie over 2% above the bands. The point group is that of the atoms within about 3 Å of the defect, to 0.05 Å. Modes that it makes degenerate are given as one, at their mean, since the cell's shape and its k-points can split them, and can lower the point group too. Wavenumbers are harmonic unless they're called anharmonic, and are for each element's commonest isotope. Whether a mode shows in infrared absorption or Raman scattering isn't calculated. A light atom's force constants and own wavenumbers are with every other atom held, along its three principal axes, and aren't lines of a spectrum. Its quartiles are those of the wavenumbers among which its kinetic energy along that axis is shared once all atoms move. Inside the host's bands these are rough, since they rest mostly on the perfect crystal's force constants, and are no sharp lines. A small v is a vacancy.", "structure_in_r²SCAN": {"shape": "One B lies on a 4-fold site of Ga, with 4 N at 1.60 to 1.65 Å. One N lies 0.76 Å from a 4-fold site of N, with 1 N at 1.27 Å, 1 B at 1.62 Å and 1 Ga at 2.08 Å. Those two atoms are 1.62 Å apart. Of the host's other atoms, these have drawn apart: Ga–N from 1.95 to 2.57 Å.", "point_group": "Cs", "atoms_Å": {"B#1": "0.000 0.000 0.000", "N#2": "-1.207 0.697 -0.820", "N#3": "-2.206 1.277 -0.291", "N#4": "1.232 0.874 -0.540", "N#5": "-0.143 -1.508 -0.539", "N#6": "-0.208 0.118 1.635", "Ga#7": "-1.754 1.012 -2.807", "Ga#8": "-1.904 3.170 0.120", "Ga#9": "-3.691 0.064 0.117"}, "largest_force_left_eV/Å": 0.009}, "electrons_in_r²SCAN": {"net_spin_μB": 2, "moments_in_the_atoms'_spheres_μB": {"N#2": 0.62, "N#3": 0.58}, "least_gap_within_one_spin_at_the_k_point_eV": 1.88, "energies_of_other_net_spins_above_it_unrelaxed_eV": {"0 μB, with every electron paired (opposed spins weren't tried, and may lie lower)": 0.75, "4 μB": 3.53}}, "top_of_the_host's_phonon_bands_in_r²SCAN": "742 cm⁻¹, from the force constants of a perfect cell of 156 sites. Those lack the long-range field of the longest longitudinal optical waves, which may lie higher, or in a gap. Without that field a gap among the optical bands can also close, and a mode in it then isn't listed.", "local_modes": [{"r²SCAN_wavenumber_cm⁻¹": 1467, "degeneracy": 1, "lies": "98% above the host's phonon bands", "motion": "It mainly stretches N#3–N#2.", "shares_of_its_kinetic_energy": {"N#2": 0.51, "N#3": 0.48}, "moves_for_a_longest_of_1": {"N#2": "0.80 -0.46 -0.40", "N#3": "-0.76 0.44 0.41"}, "changes_of_bonds_with_those_moves": {"N#2–N#3": 1.97, "B#1–N#2": -0.59}, "direction_of_N#2's_move": "67° from the c axis", "isotopes_in_r²SCAN": [{"change": "¹⁵N in place of ¹⁴N at N#2", "wavenumber_cm⁻¹": 1441, "shift_cm⁻¹": -25.2}, {"change": "¹⁵N in place of ¹⁴N at N#3", "wavenumber_cm⁻¹": 1443, "shift_cm⁻¹": -23.7}], "by_method_cm⁻¹": {"r²SCAN": 1467, "HSE06": 1541, "PBEsol": 1460, "RPBE": 1447}, "methods'_range_as_%_of_their_mean": 6.4}, {"r²SCAN_wavenumber_cm⁻¹": 807, "degeneracy": 1, "lies": "9% above the host's phonon bands", "shares_of_its_kinetic_energy": {"B#1": 0.54, "N#4": 0.15, "N#5": 0.12, "N#6": 0.07}, "moves_for_a_longest_of_1": {"B#1": "-0.90 0.41 0.15", "N#2": "0.01 0.00 -0.13", "N#4": "0.44 -0.14 -0.02", "N#5": "0.35 -0.24 -0.02", "N#6": "0.28 -0.13 0.04"}, "changes_of_bonds_with_those_moves": {"B#1–N#2": -0.71, "N#2–Ga#7": -0.14, "B#1–N#4": 0.79, "B#1–N#5": 0.55, "B#1–N#6": -0.3}, "direction_of_B#1's_move": "81° from the c axis", "isotopes_in_r²SCAN": [{"change": "¹⁰B in place of ¹¹B at B#1", "wavenumber_cm⁻¹": 829, "shift_cm⁻¹": 22.4}], "by_method_cm⁻¹": {"r²SCAN": 807, "HSE06": 827, "PBEsol": 798, "RPBE": 805}, "methods'_range_as_%_of_their_mean": 3.7}, {"r²SCAN_wavenumber_cm⁻¹": 789, "degeneracy": 1, "lies": "6% above the host's phonon bands", "shares_of_its_kinetic_energy": {"B#1": 0.52, "N#5": 0.09, "N#4": 0.09, "N#6": 0.07}, "moves_for_a_longest_of_1": {"B#1": "0.41 0.91 0.00", "N#2": "-0.03 -0.06 -0.01", "N#4": "-0.26 -0.26 -0.02", "N#5": "-0.03 -0.37 0.04", "N#6": "-0.13 -0.31 -0.01"}, "changes_of_bonds_with_those_moves": {"B#1–N#4": -1.15, "B#1–N#5": 1.23}, "direction_of_B#1's_move": "90° from the c axis", "isotopes_in_r²SCAN": [{"change": "¹⁰B in place of ¹¹B at B#1", "wavenumber_cm⁻¹": 810, "shift_cm⁻¹": 21.4}], "by_method_cm⁻¹": {"r²SCAN": 789, "HSE06": 811, "PBEsol": 788, "RPBE": 800}, "methods'_range_as_%_of_their_mean": 2.9}, {"r²SCAN_wavenumber_cm⁻¹": 768, "degeneracy": 1, "lies": "4% above the host's phonon bands, but so near them that the longest longitudinal optical waves, which the cell lacks, may reach it", "shares_of_its_kinetic_energy": {"B#1": 0.36, "N#4": 0.15, "N#5": 0.14, "N#2": 0.04, "N#6": 0.02}, "moves_for_a_longest_of_1": {"B#1": "0.17 -0.08 0.98", "N#2": "-0.09 0.05 -0.26", "N#4": "0.07 0.13 -0.54", "N#5": "-0.08 -0.14 -0.54", "N#6": "-0.19 0.09 0.10"}, "changes_of_bonds_with_those_moves": {"B#1–N#2": 0.88, "N#2–Ga#7": -0.27, "B#1–N#4": 0.55, "B#1–N#5": 0.59, "B#1–N#6": -0.82}, "direction_of_B#1's_move": "11° from the c axis", "isotopes_in_r²SCAN": [{"change": "¹⁵N in place of ¹⁴N at N#2", "wavenumber_cm⁻¹": 767, "shift_cm⁻¹": -0.9}, {"change": "¹⁰B in place of ¹¹B at B#1", "wavenumber_cm⁻¹": 783, "shift_cm⁻¹": 15.0}]}, {"r²SCAN_wavenumber_cm⁻¹": 478, "degeneracy": 1, "lies": "in the gap between the host's phonon bands, from 342 to 538 cm⁻¹", "shares_of_its_kinetic_energy": {"N#6": 0.27, "N#2": 0.18, "N#4": 0.15, "N#5": 0.15, "N#3": 0.07, "B#1": 0.07}, "moves_for_a_longest_of_1": {"B#1": "0.31 -0.17 -0.43", "N#2": "-0.14 0.08 0.79", "N#3": "-0.44 0.25 0.03", "N#4": "0.23 -0.09 -0.69", "N#5": "0.22 -0.13 -0.69", "N#6": "0.77 -0.45 -0.46", "Ga#7": "0.02 -0.01 -0.06"}, "changes_of_bonds_with_those_moves": {"B#1–N#2": -0.17, "N#2–Ga#7": 0.75, "B#1–N#6": -0.11}, "isotopes_in_r²SCAN": [{"change": "¹⁵N in place of ¹⁴N at N#2", "wavenumber_cm⁻¹": 475, "shift_cm⁻¹": -2.8}, {"change": "¹⁰B in place of ¹¹B at B#1", "wavenumber_cm⁻¹": 480, "shift_cm⁻¹": 1.4}]}, {"r²SCAN_wavenumber_cm⁻¹": 458, "degeneracy": 1, "lies": "in the gap between the host's phonon bands, from 342 to 538 cm⁻¹", "shares_of_its_kinetic_energy": {"N#4": 0.26, "N#5": 0.24, "B#1": 0.15, "N#6": 0.13, "N#2": 0.08}, "moves_for_a_longest_of_1": {"B#1": "0.44 0.76 0.00", "N#2": "-0.27 -0.48 -0.01", "N#3": "-0.03 -0.08 0.00", "N#4": "0.20 0.98 -0.07", "N#5": "0.72 0.65 0.08", "N#6": "0.35 0.62 -0.01"}, "isotopes_in_r²SCAN": [{"change": "¹⁵N in place of ¹⁴N at N#2", "wavenumber_cm⁻¹": 457, "shift_cm⁻¹": -1.1}, {"change": "¹⁰B in place of ¹¹B at B#1", "wavenumber_cm⁻¹": 461, "shift_cm⁻¹": 3.1}]}, {"r²SCAN_wavenumber_cm⁻¹": 406, "degeneracy": 1, "lies": "in the gap between the host's phonon bands, from 342 to 538 cm⁻¹", "motion": "It's shared by B#1 and N#2.", "shares_of_its_kinetic_energy": {"N#2": 0.44, "B#1": 0.13, "N#6": 0.11, "N#4": 0.04, "N#5": 0.04, "N#3": 0.03, "Ga#7": 0.03}, "moves_for_a_longest_of_1": {"B#1": "-0.03 0.02 0.62", "N#2": "0.14 -0.08 0.99", "N#3": "-0.23 0.13 0.02", "N#4": "0.01 0.01 0.30", "N#5": "0.00 -0.01 0.30", "N#6": "0.05 -0.03 0.50", "Ga#7": "0.02 -0.01 -0.12"}, "changes_of_bonds_with_those_moves": {"B#1–N#2": -0.36, "N#2–Ga#7": 1.09, "B#1–N#4": 0.13, "B#1–N#5": 0.13, "B#1–N#6": -0.13}, "direction_of_N#2's_move": "10° from the c axis", "isotopes_in_r²SCAN": [{"change": "¹⁵N in place of ¹⁴N at N#2", "wavenumber_cm⁻¹": 399, "shift_cm⁻¹": -6.3}, {"change": "¹⁰B in place of ¹¹B at B#1", "wavenumber_cm⁻¹": 408, "shift_cm⁻¹": 2.3}, {"change": "¹⁵N in place of ¹⁴N at N#6", "wavenumber_cm⁻¹": 404, "shift_cm⁻¹": -1.7}]}, {"r²SCAN_wavenumber_cm⁻¹": 389, "degeneracy": 1, "lies": "in the gap between the host's phonon bands, from 342 to 538 cm⁻¹", "shares_of_its_kinetic_energy": {"N#2": 0.31, "N#3": 0.26, "Ga#8": 0.07, "Ga#9": 0.07, "B#1": 0.05, "N#4": 0.04, "N#5": 0.04, "N#6": 0.02}, "moves_for_a_longest_of_1": {"B#1": "-0.40 0.22 -0.03", "N#2": "-0.86 0.50 -0.05", "N#3": "-0.71 0.41 0.39", "N#4": "-0.33 0.05 0.00", "N#5": "-0.22 0.26 0.01", "N#6": "-0.22 0.13 -0.04", "Ga#8": "0.03 -0.20 -0.08", "Ga#9": "0.18 0.08 -0.07"}, "changes_of_bonds_with_those_moves": {"B#1–N#2": 0.48, "N#2–Ga#7": -0.38}, "direction_of_N#2's_move": "87° from the c axis", "isotopes_in_r²SCAN": [{"change": "¹⁵N in place of ¹⁴N at N#2", "wavenumber_cm⁻¹": 385, "shift_cm⁻¹": -4.3}, {"change": "¹⁰B in place of ¹¹B at B#1", "wavenumber_cm⁻¹": 390, "shift_cm⁻¹": 0.9}, {"change": "¹⁵N in place of ¹⁴N at N#3", "wavenumber_cm⁻¹": 386, "shift_cm⁻¹": -3.6}]}], "light_atoms_in_r²SCAN": [{"atom": "N#2", "neighbours_Å": {"N#3": 1.271, "B#1": 1.617, "Ga#7": 2.085}, "principal_axes": [{"axis": "-0.80 0.46 0.39", "force_constant_eV/Å²": 61.4, "own_wavenumber_cm⁻¹": 1092, "quartiles_cm⁻¹": [390, 1470, 1470]}, {"axis": "0.34 -0.20 0.92", "force_constant_eV/Å²": 12.1, "own_wavenumber_cm⁻¹": 485, "quartiles_cm⁻¹": [410, 410, 540]}, {"axis": "0.50 0.87 0.00", "force_constant_eV/Å²": 6.71, "own_wavenumber_cm⁻¹": 361, "quartiles_cm⁻¹": [300, 330, 330]}]}, {"atom": "B#1", "neighbours_Å": {"N#4": 1.604, "N#5": 1.608, "N#2": 1.617, "N#6": 1.653}, "principal_axes": [{"axis": "-0.89 0.44 0.09", "force_constant_eV/Å²": 20.1, "own_wavenumber_cm⁻¹": 704, "quartiles_cm⁻¹": [590, 810, 810]}, {"axis": "0.44 0.90 0.00", "force_constant_eV/Å²": 18.6, "own_wavenumber_cm⁻¹": 678, "quartiles_cm⁻¹": [550, 790, 790]}, {"axis": "0.08 -0.04 1.00", "force_constant_eV/Å²": 16.3, "own_wavenumber_cm⁻¹": 634, "quartiles_cm⁻¹": [530, 630, 770]}]}], "bonds_by_method_Å": {"N#2–N#3": {"r²SCAN": 1.271, "HSE06": 1.261, "PBEsol": 1.273, "RPBE": 1.277}, "mean from B#1 to N#4, N#5, N#2 and N#6": {"r²SCAN": 1.62, "HSE06": 1.619, "PBEsol": 1.617, "RPBE": 1.612}}, "host_crystal": {"primitive_cell_Å": ["3.1839 0.0000 0.0000", "-1.5920 2.7574 0.0000", "0.0000 0.0000 5.1846"], "supercell_matrices": {"72 sites": [[-2, 1, 1], [2, -1, 1], [3, 3, 1]]}}, "run_times": ["r²SCAN relaxation, force constants and local modes, in VASP, in the small cell (73 atoms): 10,847 s on 16 vCPUs (AMD EPYC).", "HSE06 relaxation and displacements, in VASP, in the small cell (73 atoms): 4,576 s on 32 vCPUs (AMD EPYC).", "PBEsol relaxation and displacements, in VASP, in the small cell (73 atoms): 1,339 s on 16 vCPUs (Intel Xeon).", "RPBE relaxation and displacements, in VASP, in the small cell (73 atoms): 824 s on 16 vCPUs (Intel Xeon).", "r²SCAN single point at another spin, in VASP, in the small cell, 2 runs (73 atoms): 124 to 236 s each on 16 vCPUs (AMD EPYC, Intel Xeon)."]}